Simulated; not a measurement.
{"material": "I4/mmm Ba₂ZrO₄(110) on Pbca HfO₂(010)", "family": "junctions of semiconductors and insulators", "design": {"substrate": "HfO2 Pbca", "film": "Ba2ZrO4", "fit": 1}, "method": "One abrupt interface between two stoichiometric slabs in vacuum, at 0 K, with the film strained to the substrate. Indices are on the axes of each space group's standard setting. Each crystal was relaxed beforehand in r²SCAN+rVV10 in VASP. The learned potential PET-MAD ranked its faces and endings, and with D3 chose the arrangement, and but for magnetic metals and some other magnets set the film's thinning and inner displacements and each slab's far face, which DFT holds as they are. r²SCAN+rVV10 in our DFT code (PAW, 480 eV, dipole correction) relaxed up to 6 Å on each side of the interface, and the same atoms of each slab alone, for up to three pairs of endings. The values are those of the pair with the highest work of separation less the cost of its two cuts, which is the potential's less what the bare slabs gain in DFT. Band edges are those of the unstrained bulk crystals in HSE06, plus any spin–orbit shift from r²SCAN in VASP, lined up by the atoms' potentials in each slab's middle, and followed to the interface along any field there.", "check_against_measurements": {"summary": "The valence offsets were compared with published measurements on 103 pairs, whatever face was measured, and the conduction offsets on 40, many of them derived from measured gaps. They were 0.91 and 0.93 eV off (root mean square). Half of the valence offsets were within 0.38 eV, but 19 missed by over 1 eV, and the worst by 3.9 eV. Sorted afterwards, those with a face that is said to be made neutral by a partly filled plane, or with a warning of a field, did no better than predicting no change, and those with a gap of over 6 eV were about 1.2 eV off. The work and the dipole are unchecked. About a fifth of the library was added after this comparison: most of its magnets, ordered alloys and semimetals, every crystal of over 24 atoms, and those with Pr, Nd or a noble gas.", "properties": {"valence offset": {"bar": "missed, with a mean error in a change of 0.92 eV, against a bar of 0.35 and 1.76 for predicting no change", "least_change_taken_as_resolved": "0.95 eV"}, "conduction offset": {"bar": "missed, with a mean error in a change of 0.70 eV, against a bar of 0.35 and 1.42 for predicting no change", "least_change_taken_as_resolved": "0.95 eV"}}}, "known_limit": "Our DFT code often warns that a k-mesh, which is shifted off Γ, lacks the crystal's symmetry. For 107 bulk crystals with that warning, the HSE06 gaps were within 0.1 eV of VASP's. Its effect on the slabs is untested.", "warnings": ["Nothing tests how far the two crystals would react in time, or whether this interface could be grown. Other faces, endings or oxygen contents can give very different values."], "caution": "Some of these results are doubtful; see the notes after them.", "substrate": {"formula": "HfO2", "space_group": "Pbca", "lattice_lengths_A": [5.037, 9.968, 5.214], "face": "(010)", "cells_in_the_ending": 1, "outer_planes_before_relaxing": "O₂, Hf₂ at 0.9 Å, O₂ at 1.8 Å, O₂ at 2.3 Å", "on_the_relaxed_bare_face": "each element's outermost atom lies at a depth of 0.0 Å for O and 1.0 Å for Hf", "hse06_gap_eV": 6.01, "r2scan_rvv10_gap_without_spin_orbit_coupling_eV": 4.88, "spin_orbit_coupling_included": true, "bare_ionisation_energy_eV": 8.65, "bare_electron_affinity_eV": 2.64}, "film": {"formula": "Ba2ZrO4", "space_group": "I4/mmm", "lattice_lengths_A": [4.182, 4.182, 13.431], "face": "(110)", "cells_in_the_ending": 1, "outer_planes_before_relaxing": "O, Ba₂ZrO₂ at 1.5 Å, O₂ at 3.0 Å (the cut goes through a plane of O₂, and leaves it partly filled, with O)", "on_the_relaxed_bare_face": "each element's outermost atom lies at a depth of 0.0 Å for O, 1.1 Å for Zr and 1.1 Å for Ba", "note": "The lattice lengths are the unstrained crystal's, and the bare levels the strained film's.", "hse06_gap_eV": 4.61, "r2scan_rvv10_gap_without_spin_orbit_coupling_eV": 3.61, "spin_orbit_coupling_included": true, "bare_ionisation_energy_eV": 6.22, "bare_electron_affinity_eV": 1.61}, "fit": "2 cells of Ba₂ZrO₄(110) on 3 of HfO₂(010), with [1-1-1] along [10-1], in 78.8 Å² and 242 atoms; the film is strained by +3.0% and −3.7% in the plane and +0.5% along its normal", "values": {"valence_offset_eV": 0.84, "conduction_offset_eV": -0.56, "work_of_separation_J_per_m2": 2.09, "shortest_distance_across_A": 2.0, "interface_dipole_eV": -1.59, "alignment": "straddling (type I), with the lower conduction edge in Ba₂ZrO₄ and the higher valence edge in Ba₂ZrO₄"}, "standard_errors": {}, "definitions": {"valence_offset_eV": "The film's valence edge less the substrate's.", "conduction_offset_eV": "The film's conduction edge less the substrate's.", "work_of_separation_J_per_m2": "The energy to part the interface into two relaxed slabs, with the film still strained.", "shortest_distance_across_A": "The shortest distance between an atom of the substrate and one of the film.", "interface_dipole_eV": "How far joining raises the film's levels against the substrate's, from where a common vacuum level puts them."}, "search": ["the learned potential PET-MAD, with D3's dispersion, relaxed 32 placings, and has a work of separation of 2.16 J/m² for this one", "HfO₂ ends, before relaxing and in one cell of its face, in O₂, Hf₂ at 0.9 Å, O₂ at 1.8 Å, O₂ at 2.3 Å", "Ba₂ZrO₄ ends, before relaxing and in one cell of its face, in O, Ba₂ZrO₂ at 1.5 Å, O₂ at 3.0 Å (the cut goes through a plane of O₂, and leaves it partly filled, with O)"], "other_endings": [], "bonding": "shortest distance across 2.00 Å (O–Hf, the film's atom first); contacts within 1.17 times their covalent radii and 0.7 Å of both atoms' shortest: O–Hf 3.8 per nm² at 2.00–2.02 Å, Zr–O 2.5 per nm² at 2.19–2.28 Å, Ba–O 6.3 per nm² at 2.54–2.77 Å, Ba–Hf 1.3 per nm² at 3.65 Å", "structure": {"cell_A": [[5.037, 5.214, 0.0], [-10.074, 5.214, 0.0], [0.0, 0.0, 53.76]], "symbols": "O O Hf Hf O O O O Hf Hf O O O O Hf Hf O O O O Hf Hf O O O O Hf Hf O O O O Hf Hf O O O O Hf Hf O O O O Hf Hf O O O O Hf Hf O O O O Hf Hf O O O O Hf Hf O O O O Hf Hf O O O O Hf Hf O O O O Hf Hf O O O O Hf Hf O O O O Hf Hf O O O O Hf Hf O O O O Hf Hf O O O O Hf Hf O O O O Hf Hf O O O O Hf Hf O O O O Hf Hf O O O O Hf Hf O O O O Hf Hf O O O Ba Ba Zr O O O O Ba Ba Zr O O O O Ba Ba Zr O O O O Ba Ba Zr O O O O Ba Ba Zr O O O O Ba Ba Zr O O O O Ba Ba Zr O O O O Ba Ba Zr O O O O Ba Ba Zr O O O O Ba Ba Zr O O O O Ba Ba Zr O O O O Ba Ba Zr O O O O Ba Ba Zr O O O O Ba Ba Zr O O O", "substrate_atoms": 144, "positions_from_the_learned_potential_A": [[-5.5, 4.41, 6.76], [-2.98, 8.63, 6.76], [-1.35, 8.16, 7.77], [-8.9, 4.88, 7.77], [-2.55, 6.41, 8.58], [-5.07, 6.62, 8.58], [-7.52, 3.92, 9.19], [-5.0, 3.9, 9.19], [-3.77, 7.59, 10.03], [-1.25, 5.45, 10.03], [-4.4, 5.87, 10.97], [-1.88, 7.16, 10.97], [-6.9, 4.57, 11.78], [-4.38, 8.46, 11.78], [-1.23, 8.0, 12.72], [-8.79, 5.03, 12.72], [-0.01, 6.46, 13.64], [-2.53, 6.58, 13.64], [-5.02, 9.19, 14.11], [-2.51, 9.06, 14.11], [-3.81, 7.64, 15.02], [-1.29, 5.4, 15.02], [-3.18, 5.86, 15.96], [-0.66, 7.18, 15.96], [-5.7, 4.57, 16.77], [-3.18, 8.47, 16.77], [-1.29, 8.0, 17.71], [-8.84, 5.03, 17.71], [-2.51, 6.46, 18.62], [-5.02, 6.58, 18.62], [-7.57, 3.97, 19.09], [-5.05, 3.85, 19.09], [-3.75, 7.64, 20.01], [-1.23, 5.4, 20.01], [-4.39, 5.86, 20.95], [-1.85, 7.19, 20.94], [-6.9, 4.58, 21.79], [-4.39, 8.47, 21.78], [-1.2, 8.05, 22.71], [-8.76, 5.04, 22.7], [0.01, 6.55, 23.69], [-2.49, 6.52, 23.47], [-5.02, 9.19, 24.13], [-2.51, 9.02, 24.18], [-3.82, 7.5, 24.8], [-1.32, 5.51, 24.86], [-2.85, 6.18, 25.96], [-0.29, 6.53, 26.31], [-5.5, 9.62, 6.76], [2.06, 3.42, 6.76], [-6.38, 8.16, 7.77], [1.17, 4.88, 7.77], [-7.59, 6.41, 8.58], [-0.03, 1.41, 8.58], [2.56, 3.92, 9.19], [-5.0, 9.11, 9.19], [1.27, 2.38, 10.03], [-6.28, 5.45, 10.03], [0.63, 0.66, 10.97], [-6.92, 7.16, 10.97], [3.17, 4.57, 11.78], [0.65, 3.25, 11.78], [-6.27, 8.0, 12.72], [1.29, 5.03, 12.72], [-5.05, 6.46, 13.64], [-7.57, 6.58, 13.64], [0.01, 3.97, 14.11], [2.53, 3.85, 14.11], [1.23, 2.42, 15.02], [-6.33, 5.4, 15.02], [-8.22, 5.86, 15.96], [-5.7, 7.18, 15.96], [4.37, 4.57, 16.77], [1.86, 3.25, 16.77], [-6.33, 8.0, 17.71], [1.23, 5.03, 17.71], [-7.54, 6.46, 18.62], [0.01, 1.36, 18.62], [2.51, 3.97, 19.09], [-5.05, 9.06, 19.09], [1.29, 2.42, 20.01], [-6.27, 5.4, 20.01], [-9.4, 5.85, 20.94], [-6.94, 7.14, 20.99], [3.17, 4.56, 21.77], [0.63, 3.3, 21.74], [-6.31, 7.98, 22.71], [1.27, 5.02, 22.71], [-5.04, 6.45, 23.55], [-7.55, 6.47, 23.79], [-0.02, 3.99, 24.15], [2.51, 3.8, 24.05], [1.19, 2.37, 25.15], [-6.3, 5.42, 25.2], [-7.76, 6.37, 26.41], [-5.31, 7.01, 26.02], [-0.46, 4.41, 6.76], [-2.98, 3.42, 6.76], [-1.35, 2.94, 7.77], [-3.86, 4.88, 7.77], [2.49, 6.41, 8.58], [-0.03, 6.62, 8.58], [-2.48, 3.92, 9.19], [0.04, 3.9, 9.19], [-3.77, 2.38, 10.03], [3.79, 5.45, 10.03], [0.63, 5.87, 10.97], [-1.88, 1.95, 10.97], [-1.86, 4.57, 11.78], [-4.38, 3.25, 11.78], [-1.23, 2.79, 12.72], [-3.75, 5.03, 12.72], [-0.01, 1.24, 13.64], [-2.53, 1.36, 13.64], [-5.02, 3.97, 14.11], [-2.51, 3.85, 14.11], [-3.81, 2.42, 15.02], [3.75, 5.4, 15.02], [1.86, 5.86, 15.96], [-0.66, 1.96, 15.96], [-0.66, 4.57, 16.77], [-3.18, 3.25, 16.77], [-1.29, 2.79, 17.71], [-3.81, 5.03, 17.71], [2.53, 6.46, 18.62], [0.01, 6.58, 18.62], [-2.53, 3.97, 19.09], [-0.01, 3.85, 19.09], [-3.75, 2.42, 20.01], [3.81, 5.4, 20.01], [0.63, 5.88, 20.98], [-1.85, 1.97, 20.92], [-1.9, 4.56, 21.76], [-4.41, 3.25, 21.75], [-1.23, 2.83, 22.67], [-3.79, 4.96, 22.7], [0.02, 1.33, 23.5], [-2.53, 1.39, 23.48], [-5.03, 3.98, 24.16], [-2.5, 3.85, 24.19], [-3.76, 2.39, 25.26], [3.72, 5.47, 24.71], [2.22, 5.99, 25.88], [-0.3, 1.32, 26.04], [-5.98, 4.35, 47.0], [3.01, 6.16, 45.92], [-8.37, 4.49, 45.93], [2.29, 2.85, 45.96], [0.6, 1.64, 45.95], [-5.76, 8.56, 45.96], [-6.97, 6.41, 44.63], [-5.7, 3.77, 44.28], [-5.84, 8.63, 42.98], [0.54, 1.82, 42.96], [-6.44, 5.26, 43.02], [-8.37, 4.35, 43.03], [3.08, 6.13, 43.01], [-5.8, 3.94, 41.51], [-7.06, 6.54, 41.51], [2.98, 6.03, 40.02], [-8.28, 4.44, 40.02], [2.38, 2.63, 40.02], [0.44, 1.75, 40.02], [-5.75, 8.73, 40.02], [-7.06, 6.54, 38.54], [-5.8, 3.94, 38.54], [-5.84, 8.64, 37.05], [0.53, 1.84, 37.05], [-6.43, 5.24, 37.05], [-8.37, 4.36, 37.05], [3.07, 6.12, 37.05], [-5.8, 3.94, 35.56], [-7.06, 6.54, 35.57], [2.98, 6.03, 34.08], [-8.28, 4.44, 34.08], [2.38, 2.63, 34.08], [0.44, 1.75, 34.08], [-5.75, 8.73, 34.08], [-7.06, 6.54, 32.59], [-5.8, 3.94, 32.59], [-5.82, 8.64, 31.1], [0.55, 1.84, 31.21], [-6.38, 5.24, 31.07], [-8.3, 4.35, 31.06], [3.03, 6.19, 31.24], [-5.43, 3.95, 29.67], [-6.87, 6.42, 29.48], [3.12, 6.09, 28.23], [-8.53, 4.53, 28.16], [2.39, 2.59, 28.14], [0.52, 1.72, 28.75], [-5.91, 8.82, 28.35], [-6.16, 4.2, 26.82], [1.58, 4.35, 47.0], [-4.54, 6.16, 45.92], [-0.81, 4.49, 45.93], [-5.27, 2.85, 45.96], [-1.92, 6.86, 45.95], [-3.24, 3.35, 45.96], [0.59, 6.41, 44.63], [1.86, 3.77, 44.28], [-3.32, 3.42, 42.98], [-1.98, 7.03, 42.96], [1.12, 5.26, 43.02], [-0.81, 4.35, 43.03], [-4.48, 6.13, 43.01], [1.75, 3.94, 41.51], [0.49, 6.54, 41.51], [-4.58, 6.03, 40.02], [-0.73, 4.44, 40.02], [-0.13, 7.85, 40.02], [-2.08, 6.96, 40.02], [-3.23, 3.52, 40.02], [0.5, 6.54, 38.54], [1.75, 3.94, 38.54], [-3.32, 3.43, 37.05], [-1.99, 7.05, 37.05], [1.12, 5.24, 37.05], [-0.82, 4.36, 37.05], [-4.49, 6.12, 37.05], [1.75, 3.94, 35.56], [0.49, 6.54, 35.57], [-4.58, 6.03, 34.08], [-0.73, 4.44, 34.08], [-0.13, 7.85, 34.08], [-2.08, 6.96, 34.08], [-3.23, 3.52, 34.08], [0.5, 6.54, 32.59], [1.75, 3.94, 32.59], [-3.32, 3.43, 31.23], [-1.99, 7.06, 31.19], [1.15, 5.27, 31.06], [-0.83, 4.42, 31.02], [-4.47, 6.17, 31.29], [1.79, 3.94, 29.65], [0.65, 6.56, 29.43], [-4.4, 6.0, 28.16], [-0.6, 4.35, 28.22], [-0.39, 7.86, 28.05], [-2.1, 7.04, 28.63], [-3.48, 3.2, 27.1], [1.32, 3.61, 26.72]], "relaxed_positions_A": [[-5.5, 4.41, 6.76], [-2.98, 8.63, 6.76], [-1.35, 8.16, 7.77], [-8.9, 4.88, 7.77], [-2.55, 6.41, 8.58], [-5.07, 6.62, 8.58], [-7.52, 3.92, 9.19], [-5.0, 3.9, 9.19], [-3.77, 7.59, 10.03], [-1.25, 5.45, 10.03], [-4.4, 5.87, 10.97], [-1.88, 7.16, 10.97], [-6.9, 4.57, 11.78], [-4.38, 8.46, 11.78], [-1.23, 8.0, 12.72], [-8.79, 5.03, 12.72], [-0.01, 6.46, 13.64], [-2.53, 6.58, 13.64], [-5.02, 9.19, 14.11], [-2.51, 9.06, 14.11], [-3.81, 7.64, 15.02], [-1.29, 5.4, 15.02], [-3.18, 5.86, 15.96], [-0.66, 7.18, 15.96], [-5.7, 4.57, 16.77], [-3.18, 8.47, 16.77], [-1.29, 8.0, 17.71], [-8.84, 5.03, 17.71], [-2.51, 6.46, 18.62], [-5.02, 6.58, 18.62], [-7.57, 3.97, 19.09], [-5.05, 3.85, 19.09], [-3.75, 7.64, 20.01], [-1.23, 5.4, 20.01], [-4.38, 5.85, 20.94], [-1.84, 7.2, 20.93], [-6.89, 4.58, 21.78], [-4.38, 8.46, 21.78], [-1.2, 8.05, 22.7], [-8.75, 5.04, 22.7], [0.01, 6.55, 23.66], [-2.49, 6.52, 23.46], [-5.02, 9.19, 24.11], [-2.51, 9.03, 24.17], [-3.82, 7.5, 24.79], [-1.31, 5.51, 24.84], [-2.87, 6.15, 25.93], [-0.31, 6.56, 26.29], [-5.5, 9.62, 6.76], [2.06, 3.42, 6.76], [-6.38, 8.16, 7.77], [1.17, 4.88, 7.77], [-7.59, 6.41, 8.58], [-0.03, 1.41, 8.58], [2.56, 3.92, 9.19], [-5.0, 9.11, 9.19], [1.27, 2.38, 10.03], [-6.28, 5.45, 10.03], [0.63, 0.66, 10.97], [-6.92, 7.16, 10.97], [3.17, 4.57, 11.78], [0.65, 3.25, 11.78], [-6.27, 8.0, 12.72], [1.29, 5.03, 12.72], [-5.05, 6.46, 13.64], [-7.57, 6.58, 13.64], [0.01, 3.97, 14.11], [2.53, 3.85, 14.11], [1.23, 2.42, 15.02], [-6.33, 5.4, 15.02], [-8.22, 5.86, 15.96], [-5.7, 7.18, 15.96], [4.37, 4.57, 16.77], [1.86, 3.25, 16.77], [-6.33, 8.0, 17.71], [1.23, 5.03, 17.71], [-7.54, 6.46, 18.62], [0.01, 1.36, 18.62], [2.51, 3.97, 19.09], [-5.05, 9.06, 19.09], [1.29, 2.42, 20.01], [-6.27, 5.4, 20.01], [-9.39, 5.84, 20.93], [-6.93, 7.16, 20.97], [3.18, 4.56, 21.76], [0.64, 3.29, 21.73], [-6.31, 7.98, 22.71], [1.26, 5.02, 22.71], [-5.04, 6.45, 23.54], [-7.55, 6.48, 23.76], [-0.02, 3.99, 24.13], [2.5, 3.8, 24.04], [1.19, 2.37, 25.15], [-6.3, 5.43, 25.2], [-7.77, 6.36, 26.39], [-5.32, 7.03, 26.01], [-0.46, 4.41, 6.76], [-2.98, 3.42, 6.76], [-1.35, 2.94, 7.77], [-3.86, 4.88, 7.77], [2.49, 6.41, 8.58], [-0.03, 6.62, 8.58], [-2.48, 3.92, 9.19], [0.04, 3.9, 9.19], [-3.77, 2.38, 10.03], [3.79, 5.45, 10.03], [0.63, 5.87, 10.97], [-1.88, 1.95, 10.97], [-1.86, 4.57, 11.78], [-4.38, 3.25, 11.78], [-1.23, 2.79, 12.72], [-3.75, 5.03, 12.72], [-0.01, 1.24, 13.64], [-2.53, 1.36, 13.64], [-5.02, 3.97, 14.11], [-2.51, 3.85, 14.11], [-3.81, 2.42, 15.02], [3.75, 5.4, 15.02], [1.86, 5.86, 15.96], [-0.66, 1.96, 15.96], [-0.66, 4.57, 16.77], [-3.18, 3.25, 16.77], [-1.29, 2.79, 17.71], [-3.81, 5.03, 17.71], [2.53, 6.46, 18.62], [0.01, 6.58, 18.62], [-2.53, 3.97, 19.09], [-0.01, 3.85, 19.09], [-3.75, 2.42, 20.01], [3.81, 5.4, 20.01], [0.65, 5.87, 20.96], [-1.84, 1.98, 20.9], [-1.89, 4.57, 21.76], [-4.4, 3.25, 21.75], [-1.24, 2.82, 22.67], [-3.78, 4.96, 22.7], [0.02, 1.32, 23.48], [-2.53, 1.38, 23.46], [-5.02, 3.98, 24.14], [-2.5, 3.84, 24.17], [-3.76, 2.4, 25.27], [3.72, 5.48, 24.7], [2.2, 6.0, 25.86], [-0.31, 1.33, 26.02], [-5.98, 4.36, 46.98], [3.02, 6.17, 45.9], [-8.37, 4.5, 45.91], [2.29, 2.86, 45.94], [0.6, 1.66, 45.93], [-5.76, 8.57, 45.95], [-6.97, 6.42, 44.61], [-5.7, 3.78, 44.26], [-5.84, 8.64, 42.96], [0.54, 1.83, 42.94], [-6.43, 5.27, 43.0], [-8.37, 4.36, 43.02], [3.08, 6.14, 42.99], [-5.8, 3.95, 41.49], [-7.06, 6.55, 41.49], [2.98, 6.04, 40.01], [-8.28, 4.45, 40.01], [2.39, 2.64, 40.0], [0.44, 1.76, 40.01], [-5.74, 8.74, 40.0], [-7.06, 6.55, 38.52], [-5.8, 3.95, 38.52], [-5.84, 8.65, 37.03], [0.53, 1.85, 37.03], [-6.43, 5.25, 37.03], [-8.37, 4.37, 37.03], [3.07, 6.13, 37.03], [-5.8, 3.95, 35.55], [-7.06, 6.55, 35.55], [2.98, 6.04, 34.06], [-8.28, 4.45, 34.06], [2.39, 2.64, 34.06], [0.44, 1.76, 34.06], [-5.74, 8.74, 34.06], [-7.06, 6.55, 32.58], [-5.8, 3.95, 32.58], [-5.82, 8.65, 31.1], [0.54, 1.84, 31.21], [-6.38, 5.25, 31.06], [-8.3, 4.35, 31.04], [3.03, 6.2, 31.2], [-5.44, 3.95, 29.66], [-6.88, 6.42, 29.45], [3.11, 6.08, 28.22], [-8.52, 4.52, 28.18], [2.38, 2.59, 28.15], [0.51, 1.73, 28.73], [-5.91, 8.83, 28.35], [-6.13, 4.21, 26.8], [1.58, 4.36, 46.98], [-4.54, 6.17, 45.9], [-0.81, 4.5, 45.91], [-5.27, 2.86, 45.94], [-1.92, 6.87, 45.93], [-3.24, 3.36, 45.95], [0.59, 6.42, 44.61], [1.86, 3.78, 44.26], [-3.32, 3.43, 42.96], [-1.98, 7.04, 42.94], [1.12, 5.27, 43.0], [-0.81, 4.36, 43.02], [-4.48, 6.14, 42.99], [1.76, 3.95, 41.49], [0.5, 6.55, 41.49], [-4.58, 6.04, 40.01], [-0.73, 4.45, 40.01], [-0.13, 7.86, 40.0], [-2.08, 6.97, 40.01], [-3.23, 3.53, 40.0], [0.5, 6.55, 38.52], [1.75, 3.95, 38.52], [-3.32, 3.44, 37.03], [-1.99, 7.06, 37.03], [1.13, 5.25, 37.03], [-0.82, 4.37, 37.03], [-4.49, 6.13, 37.03], [1.76, 3.95, 35.55], [0.5, 6.55, 35.55], [-4.58, 6.04, 34.06], [-0.73, 4.45, 34.06], [-0.13, 7.86, 34.06], [-2.08, 6.97, 34.06], [-3.23, 3.53, 34.06], [0.5, 6.55, 32.58], [1.75, 3.95, 32.58], [-3.32, 3.44, 31.23], [-2.0, 7.07, 31.19], [1.15, 5.27, 31.06], [-0.82, 4.42, 31.0], [-4.48, 6.19, 31.25], [1.78, 3.94, 29.63], [0.64, 6.55, 29.4], [-4.41, 6.01, 28.17], [-0.61, 4.33, 28.23], [-0.39, 7.86, 28.06], [-2.11, 7.07, 28.61], [-3.46, 3.2, 27.1], [1.33, 3.62, 26.7]], "largest_force_eV_per_A": 0.03}, "notes_on_the_results": {"warnings": ["Ba₂ZrO₄'s bare levels, and so the dipole, are those of its partly filled plane, and may be far from a real surface's. So may the line-up, where the crystals hardly bond."]}, "run_times": ["structure search with the learned potential PET-MAD and D3 (242 atoms): 526 s on 16 vCPUs (AMD EPYC).", "r²SCAN+rVV10 potentials and edges of a bulk crystal in our DFT code, 2 runs (7 to 24 atoms): 8 to 12 s each on 16 vCPUs (AMD EPYC, Intel Xeon).", "HSE06 band edges of a bulk crystal in our DFT code (24 atoms): 25 s on 60 vCPUs (AMD EPYC).", "HSE06 band edges of a bulk crystal in our DFT code (7 atoms): 9 s on 16 vCPUs (AMD EPYC).", "r²SCAN+rVV10 relaxation of a slab in our DFT code, 3 runs (98 to 242 atoms): 68 to 1,172 s each on 16 vCPUs (AMD EPYC).", "r²SCAN+rVV10 single point of a slab in our DFT code, 3 runs (98 to 242 atoms): 64 to 750 s each on 16 vCPUs (AMD EPYC, Intel Xeon)."]}